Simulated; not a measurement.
{"material": "R-3c Zr₃O(10-11) on Pnma LaScO₃(100)", "family": "metals on semiconductors and insulators", "design": {"substrate": "LaScO3", "film": "Zr3O", "fit": 1}, "method": "One abrupt interface between two stoichiometric slabs in vacuum, at 0 K, with the film strained to the substrate. Indices are on the axes of each space group's standard setting. Each crystal was relaxed beforehand in r²SCAN+rVV10 in VASP. The learned potential PET-MAD ranked its faces and endings, and with D3 chose the arrangement, and but for magnetic metals and some other magnets set the film's thinning and inner displacements and each slab's far face, which DFT holds as they are. r²SCAN+rVV10 in our DFT code (PAW, 480 eV, dipole correction) relaxed up to 6 Å on each side of the interface, and the same atoms of each slab alone, for up to three pairs of endings. The values are those of the pair with the highest work of separation less the cost of its two cuts, which is the potential's less what the bare slabs gain in DFT. Band edges are those of the unstrained bulk crystals in HSE06, plus any spin–orbit shift from r²SCAN in VASP, lined up by the atoms' potentials in each slab's middle, and followed to the interface along any field there.", "check_against_measurements": {"summary": "The barriers were compared with published measurements on 249 pairs, whatever face was measured and with a pair's two barriers related by its measured gap, and were 0.45 eV off for electrons and 0.53 for holes (root mean square), with the largest misses on wide gaps. Their differences between two substrates under one metal beat predicting none, though for electrons only narrowly without the gaps of over 5 eV, but those between two metals on one substrate didn't: they were 0.44 eV off against 0.38, though 70% of those measured at 0.2 eV or more had the right sign. The works were compared with those of 62 pairs, mostly from liquid drops on ceramics or glass and then raised by 28% (the median by which the solid metals' calculated surface energies exceed their liquids' measured surface tensions), and were 0.76 J/m² too high on average, most of all on nitrides, SiC and diamond, and their differences were worse than predicting none (1.04 against 0.54 J/m²). The dipole is unchecked. Where two metals' barriers were calculated to differ by 0.65 eV or more, the measured difference was typically a third of that, so a ranking of metals is the calculation's, and may not hold in real contacts. The 25 electron barriers that were calculated at 0.6 eV or less, with 1.5 eV or more for holes, were 0.5 eV too low on average. About a fifth of the library was added after this comparison: most of its magnets, ordered alloys and semimetals, every crystal of over 24 atoms, and those with Pr, Nd or a noble gas. Eleven electron barriers with those metals, seven of them Cr's, were then 0.77 eV off, or 0.43 without Cr on BN, which was 2.2 eV too low. Three more were stopped unfinished.", "properties": {"electron barrier": {"bar": "missed, with an error in a change of substrate of 0.63 eV, against a bar of 0.40 and 1.31 for predicting no change", "least_change_taken_as_resolved": "0.65 eV"}, "hole barrier": {"bar": "missed, with an error in a change of substrate of 0.80 eV, against a bar of 0.40 and 1.71 for predicting no change", "least_change_taken_as_resolved": "0.8 eV"}}, "failed": {"a barrier's change between two metals on one substrate": "an error of 0.44 eV, against a bar of 0.40 and 0.38 for predicting no change", "work of separation": "an error in a change of 1.04 J/m², against a bar of 0.45 and 0.54 for predicting no change"}}, "known_limit": "Against measurements of liquid metals on crystals with a gap, this method's works of separation did worse than predicting no change. They are those of ideal, clean faces, and can be many times the measured ones, above all on diamond, SiC and nitrides.", "warnings": ["Nothing tests how far the two crystals would react in time, or whether this interface could be grown. Other faces, endings or oxygen contents can give very different values."], "caution": "Some of these results are doubtful; see the notes after them.", "substrate": {"formula": "LaScO3", "space_group": "Pnma", "lattice_lengths_A": [5.786, 8.083, 5.672], "face": "(100)", "cells_in_the_ending": 1, "outer_planes_before_relaxing": "O₂, LaSc₂O at 1.1 Å, LaO at 1.4 Å, O₂ at 2.4 Å", "on_the_relaxed_bare_face": "each element's outermost atom lies at a depth of 0.0 Å for O, 0.7 Å for La and 0.9 Å for Sc", "hse06_gap_eV": 5.84, "r2scan_rvv10_gap_without_spin_orbit_coupling_eV": 4.51, "spin_orbit_coupling_included": true, "bare_ionisation_energy_eV": 6.97, "bare_electron_affinity_eV": 1.13}, "film": {"formula": "Zr3O", "space_group": "R-3c", "lattice_lengths_A": [5.644, 5.644, 15.541], "face": "(10-11)", "cells_in_the_ending": 1, "outer_planes_before_relaxing": "O, Zr at 0.4 Å, Zr at 1.2 Å, Zr at 1.9 Å", "on_the_relaxed_bare_face": "each element's outermost atom lies at a depth of 0.0 Å for O and 0.5 Å for Zr", "note": "The lattice lengths are the unstrained crystal's, and the bare levels the strained film's.", "bare_work_function_eV": 3.77}, "fit": "3 cells of Zr₃O(10-11) on 2 of LaScO₃(100), with [2-31-1] along [01-1], in 91.7 Å² and 200 atoms; the film is strained by +4.5% and −4.5% in the plane and +0.6% along its normal", "values": {"electron_barrier_eV": 1.51, "hole_barrier_eV": 4.33, "work_of_separation_J_per_m2": 1.93, "shortest_distance_across_A": 2.08, "interface_dipole_eV": 1.14}, "standard_errors": {"work_of_separation_J_per_m2": 0.04, "electron_barrier_eV": 0.07, "hole_barrier_eV": 0.07, "interface_dipole_eV": 0.25, "shortest_distance_across_A": 0.01}, "definitions": {"electron_barrier_eV": "The substrate's conduction edge less the Fermi level.", "hole_barrier_eV": "The Fermi level less the substrate's valence edge.", "work_of_separation_J_per_m2": "The energy to part the interface into two relaxed slabs, with the film still strained.", "shortest_distance_across_A": "The shortest distance between an atom of the substrate and one of the film.", "interface_dipole_eV": "How far joining raises the film's levels against the substrate's, from where a common vacuum level puts them.", "standard_errors": "Rough allowances for tied endings, a field in a slab, charge in r²SCAN's bands or a semimetal's gap on the k-mesh. They aren't statistical, and leave out the method's own error."}, "search": ["the learned potential PET-MAD, with D3's dispersion, relaxed 48 placings of 3 pairs of endings, and has a work of separation of 2.20 J/m² for this one", "LaScO₃ ends, before relaxing and in one cell of its face, in O₂, LaSc₂O at 1.1 Å, LaO at 1.4 Å, O₂ at 2.4 Å", "Zr₃O ends, before relaxing and in one cell of its face, in O, Zr at 0.4 Å, Zr at 1.2 Å, Zr at 1.9 Å"], "other_endings": ["in the same DFT with Zr₃O ending in Zr, Zr at 0.7 Å, O at 1.2 Å, Zr at 1.6 Å, which ranks 0.04 J/m² behind: electron barrier 1.37 eV, hole barrier 4.47 eV, dipole +0.63 eV and work of separation 1.84 J/m², with a bare work function of 3.13 eV for Zr₃O and Zr–O nearest across (its joined cell's furthest atom, of O, moved 0.68 Å)", "in the same DFT with Zr₃O ending in Zr, O at 0.4 Å, Zr at 0.9 Å, Zr at 1.6 Å, which ranks 0.26 J/m² behind: electron barrier 1.16 eV, hole barrier 4.68 eV, dipole +0.75 eV and work of separation 1.63 J/m², with a bare work function of 3.04 eV for Zr₃O and Zr–O nearest across (its joined cell's furthest atom, of O, moved 0.63 Å)", "another pair of endings ties with the first, in this ranking or in the potential's alone, so its values could have come first"], "bonding": "shortest distance across 2.08 Å (Zr–O, the film's atom first); contacts within 1.17 times their covalent radii and 0.7 Å of both atoms' shortest: Zr–O 9.8 per nm² at 2.08–2.52 Å, O–Sc 3.3 per nm² at 2.14–2.28 Å, O–La 3.3 per nm² at 2.59–2.83 Å, Zr–Sc 1.1 per nm² at 2.88 Å", "structure": {"cell_A": [[5.672, 8.083, 0.0], [-5.672, 8.083, 0.0], [0.0, 0.0, 44.8]], "symbols": "O O La O Sc Sc O La O O O O La O Sc Sc O La O O O O La O Sc Sc O La O O O O La O Sc Sc O La O O O O La O Sc Sc O La O O O O La O Sc Sc O La O O O O La O Sc Sc O La O O O O La O Sc Sc O La O O O O La O Sc Sc O La O O O O La O Sc Sc O La O O O O La O Sc Sc O La O O O O La O Sc Sc O La O O O O La O Sc Sc O La O O O O La O Sc Sc O La O O Zr Zr Zr O Zr Zr Zr O Zr Zr Zr O Zr Zr Zr O Zr Zr Zr O Zr Zr Zr O Zr Zr Zr O Zr Zr Zr O Zr Zr Zr O Zr Zr Zr O Zr Zr Zr O Zr Zr Zr O Zr Zr Zr O Zr Zr Zr O Zr Zr Zr O", "substrate_atoms": 140, "positions_from_the_learned_potential_A": [[-1.95, 12.01, 6.71], [-1.95, 8.2, 6.71], [2.95, 6.07, 7.42], [0.51, 2.02, 7.34], [5.5, 8.18, 7.65], [-0.17, 3.95, 7.64], [-0.4, 14.15, 7.72], [-2.87, 10.11, 7.74], [1.64, 4.44, 8.74], [1.64, 7.68, 8.74], [-1.12, 11.72, 9.36], [-1.11, 8.48, 9.36], [0.1, 6.06, 10.19], [-3.4, 10.1, 10.26], [-2.86, 8.09, 10.45], [2.81, 4.03, 10.45], [3.38, 6.06, 10.58], [-0.05, 10.1, 10.76], [1.16, 4.47, 11.65], [1.16, 7.66, 11.65], [-1.68, 11.7, 12.18], [-1.68, 8.51, 12.18], [2.77, 6.06, 13.1], [0.56, 2.02, 13.17], [0.0, 0.0, 13.36], [0.0, 4.04, 13.36], [-0.56, 14.14, 13.55], [-2.77, 10.1, 13.61], [1.68, 4.47, 14.54], [1.68, 7.66, 14.54], [-1.16, 11.7, 15.07], [-1.16, 8.51, 15.07], [0.06, 6.06, 16.0], [-3.4, 10.1, 16.06], [-2.84, 8.08, 16.25], [2.84, 4.04, 16.25], [3.4, 6.06, 16.44], [-0.06, 10.1, 16.51], [1.16, 4.47, 17.43], [1.16, 7.66, 17.43], [-1.68, 11.7, 17.96], [-1.68, 8.51, 17.96], [2.77, 6.06, 18.89], [0.56, 2.02, 18.96], [0.0, 0.0, 19.14], [0.0, 4.04, 19.14], [-0.56, 14.14, 19.33], [-2.77, 10.1, 19.4], [1.68, 4.47, 20.32], [1.68, 7.66, 20.32], [-1.18, 11.71, 20.85], [-1.15, 8.47, 20.89], [0.08, 6.02, 21.74], [-3.44, 10.08, 21.8], [-2.85, 8.08, 22.02], [2.8, 4.01, 22.03], [3.32, 6.06, 22.2], [-0.04, 10.12, 22.14], [1.15, 4.44, 23.35], [1.16, 7.61, 23.22], [-1.78, 11.56, 23.67], [-1.79, 8.35, 23.87], [2.75, 6.08, 24.62], [0.64, 1.99, 25.03], [-0.03, 16.01, 24.84], [0.01, 4.05, 25.12], [-0.59, 14.14, 24.55], [-2.6, 9.99, 25.39], [1.54, 4.87, 26.4], [1.72, 7.82, 26.05], [-1.95, 3.93, 6.71], [3.72, 8.2, 6.71], [-2.72, 6.07, 7.42], [0.51, 10.11, 7.34], [-0.17, 8.18, 7.65], [-0.17, 12.03, 7.64], [-0.4, 6.06, 7.72], [2.81, 10.11, 7.74], [1.64, 12.53, 8.74], [-4.04, 7.68, 8.74], [-1.12, 3.64, 9.36], [4.56, 8.48, 9.36], [0.1, 14.15, 10.19], [2.28, 10.1, 10.26], [2.81, 8.09, 10.45], [2.81, 12.12, 10.45], [-2.3, 6.06, 10.58], [-0.05, 2.02, 10.76], [1.16, 12.55, 11.65], [-4.52, 7.66, 11.65], [-1.68, 3.61, 12.18], [3.99, 8.51, 12.18], [-2.9, 6.06, 13.1], [0.56, 10.1, 13.17], [0.0, 8.08, 13.36], [0.0, 12.12, 13.36], [-0.56, 6.06, 13.55], [2.9, 10.1, 13.61], [1.68, 12.55, 14.54], [-3.99, 7.66, 14.54], [-1.16, 3.61, 15.07], [4.52, 8.51, 15.07], [0.06, 14.14, 16.0], [2.27, 10.1, 16.06], [2.84, 8.08, 16.25], [-2.84, 4.04, 16.25], [-2.27, 6.06, 16.44], [-0.06, 2.02, 16.51], [1.16, 12.55, 17.43], [-4.52, 7.66, 17.43], [-1.68, 3.61, 17.96], [3.99, 8.51, 17.96], [-2.9, 6.06, 18.89], [0.56, 10.1, 18.96], [0.0, 8.08, 19.14], [0.0, 12.12, 19.14], [-0.56, 6.06, 19.33], [2.9, 10.1, 19.4], [1.68, 12.55, 20.32], [-3.99, 7.66, 20.32], [-1.11, 3.63, 20.92], [4.54, 8.51, 20.9], [0.02, 14.17, 21.77], [2.33, 10.12, 21.91], [2.85, 8.08, 22.01], [-2.82, 4.08, 21.99], [-2.27, 6.07, 22.27], [-0.05, 2.03, 22.34], [1.15, 12.5, 23.1], [-4.51, 7.71, 23.2], [-1.67, 3.77, 23.88], [4.0, 8.58, 23.76], [-2.88, 6.05, 24.66], [0.39, 10.09, 24.57], [0.01, 8.1, 24.81], [-0.12, 12.18, 24.63], [-0.54, 6.09, 25.27], [2.75, 10.26, 25.03], [1.54, 12.34, 25.89], [-3.96, 7.86, 26.2], [-3.53, 9.43, 38.09], [-0.21, 15.22, 37.43], [-2.75, 6.52, 36.83], [-4.17, 8.31, 36.37], [0.14, 1.91, 35.8], [-2.36, 3.83, 35.19], [-4.9, 7.31, 34.47], [-0.58, 13.66, 33.94], [-1.92, 6.54, 33.49], [1.21, 12.74, 32.8], [-1.36, 3.86, 32.11], [-2.67, 5.63, 31.64], [-4.04, 7.35, 31.1], [-0.85, 1.22, 30.34], [2.27, 12.73, 29.87], [-4.69, 8.31, 29.07], [-0.45, 14.73, 28.82], [-2.89, 7.42, 28.01], [0.28, 1.4, 27.26], [-1.39, 11.95, 26.41], [2.14, 6.74, 38.09], [-0.21, 4.44, 37.43], [-2.75, 11.91, 36.83], [1.5, 5.61, 36.37], [0.14, 7.3, 35.8], [-2.36, 9.22, 35.19], [0.78, 4.62, 34.47], [-0.58, 2.88, 33.94], [-1.92, 11.93, 33.49], [1.21, 1.96, 32.8], [-1.31, 9.27, 32.12], [-2.67, 10.97, 31.61], [1.55, 4.52, 31.07], [-0.91, 6.61, 30.4], [-3.35, 9.98, 29.71], [0.79, 5.49, 29.18], [-0.68, 3.86, 28.7], [2.88, 4.46, 27.98], [0.32, 6.53, 27.33], [-1.0, 3.11, 26.79], [2.14, 12.13, 38.09], [-0.21, 9.83, 37.43], [2.92, 9.22, 36.83], [1.5, 11.0, 36.37], [0.14, 12.69, 35.8], [3.31, 6.53, 35.19], [0.78, 10.01, 34.47], [-0.58, 8.27, 33.94], [3.75, 9.23, 33.49], [1.21, 7.35, 32.8], [4.39, 6.6, 32.12], [3.01, 8.26, 31.61], [1.68, 9.98, 31.06], [-0.94, 12.0, 30.45], [2.24, 7.12, 29.86], [0.82, 11.1, 29.39], [-0.41, 9.27, 28.69], [2.95, 8.5, 27.68], [0.37, 12.02, 27.55], [-1.05, 8.25, 26.87]], "relaxed_positions_A": [[-1.95, 12.01, 6.71], [-1.95, 8.2, 6.71], [2.95, 6.07, 7.42], [0.51, 2.02, 7.34], [5.5, 8.18, 7.65], [-0.17, 3.95, 7.64], [-0.4, 14.15, 7.72], [-2.87, 10.11, 7.74], [1.64, 4.44, 8.74], [1.64, 7.68, 8.74], [-1.12, 11.72, 9.36], [-1.11, 8.48, 9.36], [0.1, 6.06, 10.19], [-3.4, 10.1, 10.26], [-2.86, 8.09, 10.45], [2.81, 4.03, 10.45], [3.38, 6.06, 10.58], [-0.05, 10.1, 10.76], [1.16, 4.47, 11.65], [1.16, 7.66, 11.65], [-1.68, 11.7, 12.18], [-1.68, 8.51, 12.18], [2.77, 6.06, 13.1], [0.56, 2.02, 13.17], [0.0, 0.0, 13.36], [0.0, 4.04, 13.36], [-0.56, 14.14, 13.55], [-2.77, 10.1, 13.61], [1.68, 4.47, 14.54], [1.68, 7.66, 14.54], [-1.16, 11.7, 15.07], [-1.16, 8.51, 15.07], [0.06, 6.06, 16.0], [-3.4, 10.1, 16.06], [-2.84, 8.08, 16.25], [2.84, 4.04, 16.25], [3.4, 6.06, 16.44], [-0.06, 10.1, 16.51], [1.16, 4.47, 17.43], [1.16, 7.66, 17.43], [-1.68, 11.7, 17.96], [-1.68, 8.51, 17.96], [2.77, 6.06, 18.89], [0.56, 2.02, 18.96], [0.0, 0.0, 19.14], [0.0, 4.04, 19.14], [-0.56, 14.14, 19.33], [-2.77, 10.1, 19.4], [1.68, 4.47, 20.32], [1.68, 7.66, 20.32], [-1.19, 11.7, 20.83], [-1.16, 8.48, 20.85], [0.08, 6.02, 21.78], [-3.43, 10.09, 21.8], [-2.84, 8.08, 22.03], [2.8, 4.02, 22.04], [3.33, 6.06, 22.19], [-0.03, 10.11, 22.18], [1.16, 4.43, 23.34], [1.15, 7.64, 23.19], [-1.77, 11.57, 23.66], [-1.74, 8.38, 23.82], [2.8, 6.09, 24.67], [0.64, 2.0, 25.01], [-0.0, 16.02, 24.87], [0.01, 4.06, 25.12], [-0.54, 14.14, 24.49], [-2.62, 9.99, 25.32], [1.5, 4.88, 26.41], [1.74, 7.81, 26.02], [-1.95, 3.93, 6.71], [3.72, 8.2, 6.71], [-2.72, 6.07, 7.42], [0.51, 10.11, 7.34], [-0.17, 8.18, 7.65], [-0.17, 12.03, 7.64], [-0.4, 6.06, 7.72], [2.81, 10.11, 7.74], [1.64, 12.53, 8.74], [-4.04, 7.68, 8.74], [-1.12, 3.64, 9.36], [4.56, 8.48, 9.36], [0.1, 14.15, 10.19], [2.28, 10.1, 10.26], [2.81, 8.09, 10.45], [2.81, 12.12, 10.45], [-2.3, 6.06, 10.58], [-0.05, 2.02, 10.76], [1.16, 12.55, 11.65], [-4.52, 7.66, 11.65], [-1.68, 3.61, 12.18], [3.99, 8.51, 12.18], [-2.9, 6.06, 13.1], [0.56, 10.1, 13.17], [0.0, 8.08, 13.36], [0.0, 12.12, 13.36], [-0.56, 6.06, 13.55], [2.9, 10.1, 13.61], [1.68, 12.55, 14.54], [-3.99, 7.66, 14.54], [-1.16, 3.61, 15.07], [4.52, 8.51, 15.07], [0.06, 14.14, 16.0], [2.27, 10.1, 16.06], [2.84, 8.08, 16.25], [-2.84, 4.04, 16.25], [-2.27, 6.06, 16.44], [-0.06, 2.02, 16.51], [1.16, 12.55, 17.43], [-4.52, 7.66, 17.43], [-1.68, 3.61, 17.96], [3.99, 8.51, 17.96], [-2.9, 6.06, 18.89], [0.56, 10.1, 18.96], [0.0, 8.08, 19.14], [0.0, 12.12, 19.14], [-0.56, 6.06, 19.33], [2.9, 10.1, 19.4], [1.68, 12.55, 20.32], [-3.99, 7.66, 20.32], [-1.11, 3.64, 20.9], [4.54, 8.51, 20.88], [0.03, 14.18, 21.81], [2.33, 10.11, 21.85], [2.86, 8.09, 22.03], [-2.82, 4.07, 22.01], [-2.28, 6.06, 22.25], [-0.05, 2.02, 22.39], [1.13, 12.45, 23.06], [-4.51, 7.76, 23.19], [-1.66, 3.74, 23.86], [4.02, 8.59, 23.75], [-2.87, 6.05, 24.71], [0.39, 10.09, 24.57], [0.03, 8.1, 24.83], [-0.11, 12.18, 24.65], [-0.55, 6.1, 25.23], [2.75, 10.26, 25.12], [1.55, 12.37, 25.87], [-3.88, 7.85, 26.14], [-3.52, 9.47, 38.1], [-0.2, 15.25, 37.43], [-2.74, 6.56, 36.84], [-4.16, 8.34, 36.37], [0.15, 1.94, 35.8], [-2.35, 3.87, 35.19], [-4.88, 7.34, 34.47], [-0.56, 13.7, 33.95], [-1.9, 6.57, 33.5], [1.22, 12.77, 32.8], [-1.36, 3.88, 32.11], [-2.65, 5.65, 31.66], [-4.01, 7.36, 31.11], [-0.84, 1.2, 30.36], [2.28, 12.78, 29.86], [-4.66, 8.28, 29.04], [-0.51, 14.73, 28.82], [-2.83, 7.45, 28.04], [0.25, 1.4, 27.28], [-1.39, 12.0, 26.4], [2.15, 6.77, 38.1], [-0.2, 4.47, 37.43], [-2.74, 11.94, 36.84], [1.51, 5.65, 36.37], [0.15, 7.33, 35.8], [-2.35, 9.26, 35.19], [0.79, 4.65, 34.47], [-0.56, 2.92, 33.95], [-1.9, 11.96, 33.5], [1.22, 1.99, 32.8], [-1.32, 9.27, 32.12], [-2.67, 10.98, 31.63], [1.62, 4.56, 31.06], [-0.9, 6.59, 30.4], [-3.35, 10.01, 29.71], [0.87, 5.51, 29.15], [-0.62, 3.85, 28.71], [2.87, 4.41, 27.99], [0.37, 6.58, 27.33], [-0.99, 3.15, 26.79], [2.15, 12.16, 38.1], [-0.2, 9.86, 37.43], [2.93, 9.25, 36.84], [1.51, 11.04, 36.37], [0.15, 12.72, 35.8], [3.33, 6.56, 35.19], [0.79, 10.04, 34.47], [-0.56, 8.31, 33.95], [3.77, 9.27, 33.5], [1.22, 7.38, 32.8], [4.38, 6.6, 32.12], [3.01, 8.29, 31.61], [1.73, 10.04, 31.05], [-0.95, 12.0, 30.46], [2.22, 7.18, 29.84], [0.81, 11.14, 29.44], [-0.37, 9.34, 28.66], [2.99, 8.57, 27.68], [0.39, 12.05, 27.56], [-1.01, 8.24, 26.86]], "largest_force_eV_per_A": 0.03}, "notes_on_the_results": {"warnings": ["The joined cell has rearranged, moving an atom of O in Zr₃O by 1.8 Å, and another search could end elsewhere.", "The crystals have begun to react or mix, and the values include that. These atoms have lost at least half of their shortest bonds to their own crystal, and are bonded to the other: 1 Zr of Zr₃O (from O to O)."]}, "run_times": ["structure search with the learned potential PET-MAD and D3 (200 atoms): 341 s on 16 vCPUs (Intel Xeon).", "r²SCAN+rVV10 potentials and edges of a bulk crystal in our DFT code (20 atoms): 11 s on 16 vCPUs (AMD EPYC).", "HSE06 band edges of a bulk crystal in our DFT code (20 atoms): 10 s on 60 vCPUs (AMD EPYC).", "r²SCAN+rVV10 relaxation of a slab in our DFT code, 8 runs (60 to 200 atoms): 64 to 2,674 s each on 16 vCPUs (Intel Xeon).", "r²SCAN+rVV10 single point of a slab in our DFT code, 3 runs (200 atoms): 264 to 698 s each on 60 vCPUs (AMD EPYC, Intel Xeon).", "r²SCAN+rVV10 single point of a slab in our DFT code, 4 runs (60 to 140 atoms): 127 to 438 s each on 16 vCPUs (Intel Xeon)."]}